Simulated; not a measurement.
{"material": "Fm-3m TbAs(100) on P6₃/mmc LiNbO₂(0001)", "family": "metals on semiconductors and insulators", "design": {"substrate": "LiNbO2", "film": "TbAs", "fit": 1}, "method": "One abrupt interface between two stoichiometric slabs in vacuum, at 0 K, with the film strained to the substrate. Indices are on the axes of each space group's standard setting. Each crystal was relaxed beforehand in r²SCAN+rVV10 in VASP. The learned potential PET-MAD ranked its faces and endings, and with D3 chose the arrangement, and but for magnetic metals and some other magnets set the film's thinning and inner displacements and each slab's far face, which DFT holds as they are. r²SCAN+rVV10 in our DFT code (PAW, 480 eV, dipole correction) relaxed up to 6 Å on each side of the interface, and the same atoms of each slab alone, for up to three pairs of endings. The values are those of the pair with the highest work of separation less the cost of its two cuts, which is the potential's less what the bare slabs gain in DFT. Band edges are those of the unstrained bulk crystals in HSE06, plus any spin–orbit shift from r²SCAN in VASP, lined up by the atoms' potentials in each slab's middle, and followed to the interface along any field there.", "check_against_measurements": {"summary": "The barriers were compared with published measurements on 249 pairs, whatever face was measured and with a pair's two barriers related by its measured gap, and were 0.45 eV off for electrons and 0.53 for holes (root mean square), with the largest misses on wide gaps. Their differences between two substrates under one metal beat predicting none, though for electrons only narrowly without the gaps of over 5 eV, but those between two metals on one substrate didn't: they were 0.44 eV off against 0.38, though 70% of those measured at 0.2 eV or more had the right sign. The works were compared with those of 62 pairs, mostly from liquid drops on ceramics or glass and then raised by 28% (the median by which the solid metals' calculated surface energies exceed their liquids' measured surface tensions), and were 0.76 J/m² too high on average, most of all on nitrides, SiC and diamond, and their differences were worse than predicting none (1.04 against 0.54 J/m²). The dipole is unchecked. Where two metals' barriers were calculated to differ by 0.65 eV or more, the measured difference was typically a third of that, so a ranking of metals is the calculation's, and may not hold in real contacts. The 25 electron barriers that were calculated at 0.6 eV or less, with 1.5 eV or more for holes, were 0.5 eV too low on average. About a fifth of the library was added after this comparison: most of its magnets, ordered alloys and semimetals, every crystal of over 24 atoms, and those with Pr, Nd or a noble gas. Eleven electron barriers with those metals, seven of them Cr's, were then 0.77 eV off, or 0.43 without Cr on BN, which was 2.2 eV too low. Three more were stopped unfinished.", "properties": {"electron barrier": {"bar": "missed, with an error in a change of substrate of 0.63 eV, against a bar of 0.40 and 1.31 for predicting no change", "least_change_taken_as_resolved": "0.65 eV"}, "hole barrier": {"bar": "missed, with an error in a change of substrate of 0.80 eV, against a bar of 0.40 and 1.71 for predicting no change", "least_change_taken_as_resolved": "0.8 eV"}}, "failed": {"a barrier's change between two metals on one substrate": "an error of 0.44 eV, against a bar of 0.40 and 0.38 for predicting no change", "work of separation": "an error in a change of 1.04 J/m², against a bar of 0.45 and 0.54 for predicting no change"}}, "known_limit": "Against measurements of liquid metals on crystals with a gap, this method's works of separation did worse than predicting no change. They are those of ideal, clean faces, and can be many times the measured ones, above all on diamond, SiC and nitrides. Where our DFT code holds a lanthanide's 4f shell in the core, it uses pslibrary's PAW files with an added f projector. That projector was set by agreement with VASP, so a repeat in VASP isn't wholly independent.", "warnings": ["The 4f electrons of Tb are held in the core, as for a trivalent atom, by pslibrary's PAW files with an added f projector that was set by agreement with VASP.", "Nothing tests how far the two crystals would react in time, or whether this interface could be grown. Other faces, endings or oxygen contents can give very different values."], "caution": "Some of these results are doubtful; see the notes after them.", "substrate": {"formula": "LiNbO2", "space_group": "P6_3/mmc", "lattice_lengths_A": [2.896, 2.896, 10.366], "face": "(0001)", "cells_in_the_ending": 2, "outer_planes_before_relaxing": "Li, O₂ at 1.3 Å, Nb₂ at 2.6 Å", "on_the_relaxed_bare_face": "each element's outermost atom lies at a depth of 0.0 Å for Li, 0.9 Å for O and 2.2 Å for Nb", "hse06_gap_eV": 2.36, "r2scan_rvv10_gap_without_spin_orbit_coupling_eV": 1.85, "spin_orbit_coupling_included": true, "bare_ionisation_energy_eV": 1.8, "bare_electron_affinity_eV": -0.56}, "film": {"formula": "TbAs", "space_group": "Fm-3m", "lattice_lengths_A": [5.824, 5.824, 5.824], "face": "(100)", "cells_in_the_ending": 1, "outer_planes_before_relaxing": "TbAs, TbAs at 2.9 Å", "on_the_relaxed_bare_face": "each element's outermost atom lies at a depth of 0.0 Å for As and 0.1 Å for Tb", "note": "The lattice lengths are the unstrained crystal's, and the bare levels the strained film's.", "bare_work_function_eV": 4.03}, "fit": "5 cells of TbAs(100) on 12 of LiNbO₂(0001), with [001] along [11-20], in 87.2 Å² and 232 atoms; the film is strained by +3.4% and −0.5% in the plane and −0.1% along its normal", "values": {"electron_barrier_eV": 2.17, "hole_barrier_eV": 0.18, "work_of_separation_J_per_m2": 0.86, "shortest_distance_across_A": 2.53, "interface_dipole_eV": 2.41}, "standard_errors": {"electron_barrier_eV": 0.2, "hole_barrier_eV": 0.2, "interface_dipole_eV": 0.2}, "definitions": {"electron_barrier_eV": "The substrate's conduction edge less the Fermi level.", "hole_barrier_eV": "The Fermi level less the substrate's valence edge.", "work_of_separation_J_per_m2": "The energy to part the interface into two relaxed slabs, with the film still strained.", "shortest_distance_across_A": "The shortest distance between an atom of the substrate and one of the film.", "interface_dipole_eV": "How far joining raises the film's levels against the substrate's, from where a common vacuum level puts them.", "standard_errors": "Rough allowances for tied endings, a field in a slab, charge in r²SCAN's bands or a semimetal's gap on the k-mesh. They aren't statistical, and leave out the method's own error."}, "search": ["the learned potential PET-MAD, with D3's dispersion, relaxed 32 placings, and has a work of separation of 1.03 J/m² for this one", "LiNbO₂(0001) is made neutral by a partly filled outer plane, and ends, before relaxing and in 2 cells of its face, in Li, O₂ at 1.3 Å, Nb₂ at 2.6 Å", "TbAs ends, before relaxing and in one cell of its face, in TbAs, TbAs at 2.9 Å", "the potential has no spin, and was given Y in place of Tb"], "other_endings": [], "bonding": "shortest distance across 2.53 Å (As–Li, the film's atom first); contacts within 1.17 times their covalent radii and 0.7 Å of both atoms' shortest: As–Li 6.9 per nm² at 2.53–2.75 Å, Tb–Li 2.3 per nm² at 3.30–3.34 Å", "structure": {"cell_A": [[-5.792, 0.0, 0.0], [2.896, -15.049, 0.0], [0.0, 0.0, 44.8]], "symbols": "Li O O Nb Nb O O Li Li O O Nb Nb O O Li Li O O Nb Nb O O Li Li O O Nb Nb O O Li Li O O Nb Nb O O Li Li O O Nb Nb O O Li Li O O Nb Nb O O Li Li O O Nb Nb O O Li Li O O Nb Nb O O Li Li O O Nb Nb O O Li Li O O Nb Nb O O Li Li O O Nb Nb O O Li Li O O Nb Nb O O Li Li O O Nb Nb O O Li Li O O Nb Nb O O Li Li O O Nb Nb O O Li Li O O Nb Nb O O Li Li O O Nb Nb O O Li Li O O Nb Nb O O Li Li O O Nb Nb O O Li Li O O Nb Nb O O Li Li O O Nb Nb O O Li Li O O Nb Nb O O Li Li O O Nb Nb O O Li Tb As Tb As Tb As Tb As Tb As Tb As Tb As Tb As Tb As Tb As Tb As Tb As Tb As Tb As Tb As Tb As Tb As Tb As Tb As Tb As", "substrate_atoms": 192, "positions_from_the_learned_potential_A": [[1.49, -12.52, 6.8], [0.03, -11.69, 7.63], [-1.47, -14.23, 7.7], [-1.46, -10.88, 8.95], [-2.88, -13.37, 9.02], [-0.01, -11.71, 10.29], [-1.43, -14.2, 10.33], [1.45, -12.55, 11.57], [-1.44, -12.54, 11.56], [-1.45, -10.87, 12.83], [-2.9, -13.38, 12.83], [0.0, -11.7, 14.15], [-1.45, -14.21, 14.15], [-1.45, -10.87, 15.48], [-2.9, -13.38, 15.48], [1.45, -12.54, 16.75], [-1.45, -12.54, 16.75], [0.0, -11.7, 18.01], [-1.45, -14.21, 18.01], [-1.45, -10.87, 19.34], [-2.9, -13.38, 19.34], [0.0, -11.7, 20.66], [-1.45, -14.21, 20.66], [1.45, -12.54, 21.95], [-1.45, -12.54, 21.94], [-1.45, -10.86, 23.19], [-2.9, -13.36, 23.19], [-0.01, -11.71, 24.52], [-1.46, -14.2, 24.52], [-1.45, -10.86, 25.78], [-2.9, -13.38, 25.77], [1.62, -12.55, 26.87], [0.04, -10.01, 6.8], [-1.42, -9.18, 7.63], [-2.92, -11.72, 7.7], [-2.91, -8.37, 8.95], [1.46, -10.86, 9.02], [-1.46, -9.2, 10.29], [-2.88, -11.7, 10.33], [0.0, -10.04, 11.57], [-2.88, -10.03, 11.56], [-2.9, -8.36, 12.83], [1.45, -10.87, 12.83], [-1.45, -9.2, 14.15], [-2.9, -11.7, 14.15], [-2.9, -8.36, 15.48], [1.45, -10.87, 15.48], [0.0, -10.03, 16.75], [-2.9, -10.03, 16.75], [-1.45, -9.2, 18.01], [-2.9, -11.7, 18.01], [-2.9, -8.36, 19.34], [1.45, -10.87, 19.34], [-1.45, -9.2, 20.66], [-2.9, -11.7, 20.66], [-0.0, -10.03, 21.94], [-2.9, -10.03, 21.94], [-2.9, -8.35, 23.19], [1.44, -10.88, 23.2], [-1.46, -9.18, 24.52], [-2.89, -11.69, 24.52], [-2.91, -8.35, 25.78], [1.42, -10.87, 25.85], [-0.2, -9.97, 26.87], [-1.4, -7.5, 6.8], [-2.87, -6.67, 7.63], [1.43, -9.21, 7.7], [-4.35, -5.86, 8.95], [0.01, -8.36, 9.02], [-2.91, -6.7, 10.29], [1.46, -9.19, 10.33], [-1.45, -7.53, 11.57], [-4.33, -7.52, 11.56], [-4.34, -5.85, 12.83], [0.0, -8.36, 12.83], [-2.9, -6.69, 14.15], [1.45, -9.2, 14.15], [-4.34, -5.85, 15.48], [0.0, -8.36, 15.48], [-1.45, -7.52, 16.75], [1.45, -7.52, 16.75], [-2.9, -6.69, 18.01], [1.45, -9.2, 18.01], [-4.34, -5.85, 19.34], [0.0, -8.36, 19.34], [-2.9, -6.69, 20.66], [1.45, -9.2, 20.66], [-1.45, -7.53, 21.94], [-4.34, -7.53, 21.94], [-4.34, -5.85, 23.18], [0.0, -8.37, 23.18], [-2.89, -6.68, 24.51], [1.45, -9.2, 24.51], [-4.38, -5.84, 25.8], [0.03, -8.34, 25.83], [-4.17, -7.43, 26.86], [-2.85, -4.99, 6.8], [-4.31, -4.16, 7.63], [-0.02, -6.7, 7.7], [-0.01, -3.35, 8.95], [-1.44, -5.85, 9.02], [-4.36, -4.19, 10.29], [0.02, -6.68, 10.33], [-2.9, -5.02, 11.57], [0.01, -5.01, 11.56], [0.0, -3.34, 12.83], [-1.45, -5.85, 12.83], [-4.34, -4.18, 14.15], [0.0, -6.69, 14.15], [0.0, -3.34, 15.48], [-1.45, -5.85, 15.48], [-2.9, -5.02, 16.75], [0.0, -5.02, 16.75], [-4.34, -4.18, 18.01], [0.0, -6.69, 18.01], [0.0, -3.34, 19.34], [-1.45, -5.85, 19.34], [-4.34, -4.18, 20.66], [0.0, -6.69, 20.66], [-2.9, -5.02, 21.92], [0.01, -5.02, 21.93], [0.0, -3.33, 23.17], [-1.45, -5.86, 23.16], [-4.34, -4.17, 24.5], [-0.01, -6.69, 24.49], [-0.03, -3.35, 25.78], [-1.42, -5.83, 25.78], [-0.05, -4.93, 26.84], [-2.85, -15.03, 6.8], [1.48, -14.2, 7.63], [-2.92, -1.68, 7.7], [-0.01, -13.38, 8.95], [-4.33, -0.83, 9.02], [1.44, -14.22, 10.29], [-2.88, -1.66, 10.33], [0.0, -0.01, 11.57], [0.01, -15.04, 11.56], [0.0, -13.38, 12.83], [-4.34, -0.84, 12.83], [1.45, -14.21, 14.15], [-2.9, -1.67, 14.15], [0.0, -13.38, 15.48], [-4.34, -0.84, 15.48], [0.0, 0.0, 16.75], [-2.9, -0.0, 16.75], [1.45, -14.21, 18.01], [-2.9, -1.67, 18.01], [0.0, -13.38, 19.34], [-4.34, -0.84, 19.34], [1.45, -14.21, 20.66], [-2.9, -1.67, 20.66], [2.89, -15.04, 21.94], [-0.0, -15.04, 21.94], [-0.0, -13.38, 23.19], [-4.36, -0.82, 23.17], [1.45, -14.22, 24.52], [-2.91, -1.68, 24.48], [0.02, -13.39, 25.86], [-4.35, -0.84, 25.75], [-3.05, -0.08, 26.86], [-4.3, -2.49, 6.8], [0.03, -1.66, 7.63], [-1.47, -4.19, 7.7], [-1.46, -0.84, 8.95], [-2.88, -3.34, 9.02], [-0.01, -1.68, 10.29], [-1.43, -4.17, 10.33], [-4.34, -2.51, 11.57], [-1.44, -2.5, 11.56], [-1.45, -0.84, 12.83], [-2.9, -3.34, 12.83], [0.0, -1.67, 14.15], [-1.45, -4.18, 14.15], [-1.45, -0.84, 15.48], [-2.9, -3.34, 15.48], [-4.34, -2.51, 16.75], [-1.45, -2.51, 16.75], [0.0, -1.67, 18.01], [-1.45, -4.18, 18.01], [-1.45, -0.84, 19.34], [-2.9, -3.34, 19.34], [0.0, -1.67, 20.66], [-1.45, -4.18, 20.66], [-4.35, -2.51, 21.93], [-1.45, -2.5, 21.93], [-1.45, -0.84, 23.18], [-2.91, -3.35, 23.15], [-0.0, -1.66, 24.51], [-1.46, -4.19, 24.46], [-1.48, -0.87, 25.85], [-2.89, -3.34, 25.77], [-1.48, -2.63, 26.84], [-3.64, -0.81, 37.86], [-0.74, -0.81, 38.0], [-0.74, -0.81, 35.09], [-3.64, -0.81, 35.06], [-3.61, -0.8, 32.19], [-0.75, -12.84, 32.2], [-0.66, -0.73, 29.43], [-3.56, -0.78, 29.24], [-3.64, -6.82, 37.86], [-0.74, -6.82, 38.0], [-0.74, -6.83, 35.09], [-3.64, -6.83, 35.06], [-3.67, -6.83, 32.19], [-3.64, -3.81, 32.16], [-0.85, -6.89, 29.42], [-3.73, -6.84, 29.26], [-0.74, -3.82, 37.86], [-3.64, -3.82, 38.0], [-3.64, -3.82, 35.09], [-0.74, -3.82, 35.06], [-0.74, -3.82, 32.17], [-0.71, -0.8, 32.19], [-3.63, -3.81, 29.38], [-0.74, -3.81, 29.14], [2.15, -12.84, 37.86], [-0.74, -12.84, 38.0], [-0.74, -12.85, 35.09], [2.16, -12.85, 35.06], [2.15, -12.84, 32.21], [-3.63, -9.83, 32.2], [-0.78, -12.82, 29.43], [2.13, -12.82, 29.29], [-0.74, -9.83, 37.86], [-3.64, -9.83, 38.0], [-3.64, -9.84, 35.09], [-0.74, -9.84, 35.06], [-0.74, -9.84, 32.21], [-0.77, -6.82, 32.19], [-3.6, -9.85, 29.43], [-0.71, -9.84, 29.3]], "relaxed_positions_A": [[1.49, -12.52, 6.8], [0.03, -11.69, 7.63], [-1.47, -14.23, 7.7], [-1.46, -10.88, 8.95], [-2.88, -13.37, 9.02], [-0.01, -11.71, 10.29], [-1.43, -14.2, 10.33], [1.45, -12.55, 11.57], [-1.44, -12.54, 11.56], [-1.45, -10.87, 12.83], [-2.9, -13.38, 12.83], [0.0, -11.7, 14.15], [-1.45, -14.21, 14.15], [-1.45, -10.87, 15.48], [-2.9, -13.38, 15.48], [1.45, -12.54, 16.75], [-1.45, -12.54, 16.75], [0.0, -11.7, 18.01], [-1.45, -14.21, 18.01], [-1.45, -10.87, 19.34], [-2.9, -13.38, 19.34], [0.0, -11.7, 20.66], [-1.45, -14.21, 20.66], [1.45, -12.54, 21.95], [-1.45, -12.54, 21.94], [-1.45, -10.86, 23.21], [-2.9, -13.37, 23.21], [-0.01, -11.71, 24.53], [-1.46, -14.2, 24.54], [-1.44, -10.85, 25.79], [-2.91, -13.37, 25.79], [1.61, -12.55, 26.87], [0.04, -10.01, 6.8], [-1.42, -9.18, 7.63], [-2.92, -11.72, 7.7], [-2.91, -8.37, 8.95], [1.46, -10.86, 9.02], [-1.46, -9.2, 10.29], [-2.88, -11.7, 10.33], [0.0, -10.04, 11.57], [-2.88, -10.03, 11.56], [-2.9, -8.36, 12.83], [1.45, -10.87, 12.83], [-1.45, -9.2, 14.15], [-2.9, -11.7, 14.15], [-2.9, -8.36, 15.48], [1.45, -10.87, 15.48], [0.0, -10.03, 16.75], [-2.9, -10.03, 16.75], [-1.45, -9.2, 18.01], [-2.9, -11.7, 18.01], [-2.9, -8.36, 19.34], [1.45, -10.87, 19.34], [-1.45, -9.2, 20.66], [-2.9, -11.7, 20.66], [-0.0, -10.03, 21.95], [-2.89, -10.03, 21.94], [-2.9, -8.35, 23.2], [1.45, -10.88, 23.22], [-1.46, -9.18, 24.53], [-2.89, -11.69, 24.54], [-2.91, -8.34, 25.79], [1.41, -10.87, 25.86], [-0.18, -9.98, 26.86], [-1.4, -7.5, 6.8], [-2.87, -6.67, 7.63], [1.43, -9.21, 7.7], [-4.35, -5.86, 8.95], [0.01, -8.36, 9.02], [-2.91, -6.7, 10.29], [1.46, -9.19, 10.33], [-1.45, -7.53, 11.57], [-4.33, -7.52, 11.56], [-4.34, -5.85, 12.83], [0.0, -8.36, 12.83], [-2.9, -6.69, 14.15], [1.45, -9.2, 14.15], [-4.34, -5.85, 15.48], [0.0, -8.36, 15.48], [-1.45, -7.52, 16.75], [1.45, -7.52, 16.75], [-2.9, -6.69, 18.01], [1.45, -9.2, 18.01], [-4.34, -5.85, 19.34], [0.0, -8.36, 19.34], [-2.9, -6.69, 20.66], [1.45, -9.2, 20.66], [-1.45, -7.53, 21.93], [-4.34, -7.52, 21.94], [-4.34, -5.85, 23.2], [0.0, -8.37, 23.2], [-2.89, -6.68, 24.53], [1.45, -9.2, 24.52], [-4.38, -5.85, 25.82], [0.04, -8.36, 25.84], [-4.17, -7.44, 26.86], [-2.85, -4.99, 6.8], [-4.31, -4.16, 7.63], [-0.02, -6.7, 7.7], [-0.01, -3.35, 8.95], [-1.44, -5.85, 9.02], [-4.36, -4.19, 10.29], [0.02, -6.68, 10.33], [-2.9, -5.02, 11.57], [0.01, -5.01, 11.56], [0.0, -3.34, 12.83], [-1.45, -5.85, 12.83], [-4.34, -4.18, 14.15], [0.0, -6.69, 14.15], [0.0, -3.34, 15.48], [-1.45, -5.85, 15.48], [-2.9, -5.02, 16.75], [0.0, -5.02, 16.75], [-4.34, -4.18, 18.01], [0.0, -6.69, 18.01], [0.0, -3.34, 19.34], [-1.45, -5.85, 19.34], [-4.34, -4.18, 20.66], [0.0, -6.69, 20.66], [-2.9, -5.02, 21.93], [0.01, -5.01, 21.93], [0.0, -3.33, 23.19], [-1.45, -5.86, 23.18], [-4.34, -4.17, 24.52], [-0.0, -6.69, 24.5], [-0.03, -3.36, 25.8], [-1.41, -5.83, 25.78], [-0.04, -4.95, 26.83], [-2.85, -15.03, 6.8], [1.48, -14.2, 7.63], [-2.92, -1.68, 7.7], [-0.01, -13.38, 8.95], [-4.33, -0.83, 9.02], [1.44, -14.22, 10.29], [-2.88, -1.66, 10.33], [0.0, -0.01, 11.57], [0.01, -15.04, 11.56], [0.0, -13.38, 12.83], [-4.34, -0.84, 12.83], [1.45, -14.21, 14.15], [-2.9, -1.67, 14.15], [0.0, -13.38, 15.48], [-4.34, -0.84, 15.48], [0.0, 0.0, 16.75], [-2.9, 0.0, 16.75], [1.45, -14.21, 18.01], [-2.9, -1.67, 18.01], [0.0, -13.38, 19.34], [-4.34, -0.84, 19.34], [1.45, -14.21, 20.66], [-2.9, -1.67, 20.66], [2.9, -15.05, 21.94], [-0.0, -15.04, 21.94], [-0.0, -13.38, 23.22], [-4.36, -0.82, 23.2], [1.45, -14.22, 24.54], [-2.91, -1.68, 24.51], [0.03, -13.4, 25.88], [-4.34, -0.83, 25.77], [-3.03, -0.07, 26.86], [-4.3, -2.49, 6.8], [0.03, -1.66, 7.63], [-1.47, -4.19, 7.7], [-1.46, -0.84, 8.95], [-2.88, -3.34, 9.02], [-0.01, -1.68, 10.29], [-1.43, -4.17, 10.33], [-4.34, -2.51, 11.57], [-1.44, -2.5, 11.56], [-1.45, -0.84, 12.83], [-2.9, -3.34, 12.83], [0.0, -1.67, 14.15], [-1.45, -4.18, 14.15], [-1.45, -0.84, 15.48], [-2.9, -3.34, 15.48], [-4.34, -2.51, 16.75], [-1.45, -2.51, 16.75], [0.0, -1.67, 18.01], [-1.45, -4.18, 18.01], [-1.45, -0.84, 19.34], [-2.9, -3.34, 19.34], [0.0, -1.67, 20.66], [-1.45, -4.18, 20.66], [-4.35, -2.51, 21.93], [-1.44, -2.5, 21.93], [-1.45, -0.84, 23.21], [-2.91, -3.34, 23.18], [0.0, -1.67, 24.54], [-1.46, -4.19, 24.49], [-1.48, -0.87, 25.87], [-2.88, -3.34, 25.79], [-1.48, -2.62, 26.84], [-3.64, -0.8, 37.91], [-0.74, -0.8, 38.05], [-0.74, -0.8, 35.13], [-3.64, -0.8, 35.1], [-3.61, -0.81, 32.23], [-0.74, -12.84, 32.24], [-0.68, -0.75, 29.45], [-3.57, -0.79, 29.29], [-3.64, -6.82, 37.91], [-0.74, -6.82, 38.05], [-0.74, -6.82, 35.13], [-3.64, -6.82, 35.1], [-3.66, -6.82, 32.23], [-3.63, -3.81, 32.19], [-0.81, -6.88, 29.45], [-3.7, -6.84, 29.3], [-0.74, -3.81, 37.91], [-3.64, -3.81, 38.05], [-3.63, -3.81, 35.13], [-0.74, -3.81, 35.1], [-0.74, -3.81, 32.21], [-0.72, -0.81, 32.23], [-3.63, -3.81, 29.38], [-0.74, -3.81, 29.2], [2.15, -12.84, 37.91], [-0.74, -12.84, 38.05], [-0.74, -12.84, 35.13], [2.16, -12.84, 35.1], [2.15, -12.84, 32.25], [-3.63, -9.83, 32.24], [-0.76, -12.83, 29.46], [2.14, -12.83, 29.33], [-0.74, -9.83, 37.91], [-3.64, -9.83, 38.05], [-3.63, -9.83, 35.13], [-0.74, -9.83, 35.1], [-0.74, -9.84, 32.25], [-0.76, -6.82, 32.23], [-3.61, -9.85, 29.46], [-0.72, -9.85, 29.33]], "largest_force_eV_per_A": 0.017}, "notes_on_the_results": {"warnings": ["Alone, the slab of LiNbO₂ has states deep in its gap, as a face that isn't fully reconstructed does. Its bare levels, the dipole and the work may therefore be far from a real surface's, and so may the line-up where the crystals hardly bond.", "The Fermi level has reached r²SCAN's own valence band, whose carriers hold it back, so the barriers are less sure. The edges are read just behind the relaxed atoms.", "TbAs has few states at its Fermi level, which its faces, strain or doping can therefore move, and it's calculated without spin–orbit coupling.", "The joined cell has rearranged, moving an atom of Li in LiNbO₂ by 2.8 Å, and another search could end elsewhere."]}, "run_times": ["structure search with the learned potential PET-MAD and D3 (232 atoms): 413 s on 16 vCPUs (AMD EPYC).", "r²SCAN+rVV10 potentials and edges of a bulk crystal in our DFT code (8 atoms): 8 s on 16 vCPUs (AMD EPYC).", "HSE06 band edges of a bulk crystal in our DFT code (8 atoms): 5 s on 16 vCPUs (AMD EPYC).", "r²SCAN+rVV10 relaxation of a slab in our DFT code, 2 runs (40 to 232 atoms): 59 to 1,100 s each on 16 vCPUs (Intel Xeon).", "r²SCAN+rVV10 single point of a slab in our DFT code (232 atoms): 641 s on 60 vCPUs (Intel Xeon).", "r²SCAN+rVV10 relaxation of a slab in our DFT code (192 atoms): 773 s on 16 vCPUs (AMD EPYC).", "r²SCAN+rVV10 single point of a slab in our DFT code (192 atoms): 693 s on 60 vCPUs (Intel Xeon).", "r²SCAN+rVV10 single point of a slab in our DFT code (40 atoms): 86 s on 16 vCPUs (AMD EPYC)."]}